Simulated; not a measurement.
{"material": "P-3m1 Pr₂O₂Se(0001) on Fm-3m SrF₂(111)", "family": "junctions of semiconductors and insulators", "design": {"substrate": "SrF2", "film": "Pr2O2Se", "fit": 1}, "method": "One abrupt interface between two stoichiometric slabs in vacuum, at 0 K, with the film strained to the substrate. Indices are on the axes of each space group's standard setting. Each crystal was relaxed beforehand in r²SCAN+rVV10 in VASP. The learned potential PET-MAD ranked its faces and endings, and with D3 chose the arrangement, and but for magnetic metals and some other magnets set the film's thinning and inner displacements and each slab's far face, which DFT holds as they are. r²SCAN+rVV10 in our DFT code (PAW, 480 eV, dipole correction) relaxed up to 6 Å on each side of the interface, and the same atoms of each slab alone, for up to three pairs of endings. The values are those of the pair with the highest work of separation less the cost of its two cuts, which is the potential's less what the bare slabs gain in DFT. Band edges are those of the unstrained bulk crystals in HSE06, plus any spin–orbit shift from r²SCAN in VASP, lined up by the atoms' potentials in each slab's middle, and followed to the interface along any field there.", "check_against_measurements": {"summary": "The valence offsets were compared with published measurements on 103 pairs, whatever face was measured, and the conduction offsets on 40, many of them derived from measured gaps. They were 0.91 and 0.93 eV off (root mean square). Half of the valence offsets were within 0.38 eV, but 19 missed by over 1 eV, and the worst by 3.9 eV. Sorted afterwards, those with a face that is said to be made neutral by a partly filled plane, or with a warning of a field, did no better than predicting no change, and those with a gap of over 6 eV were about 1.2 eV off. The work and the dipole are unchecked. About a fifth of the library was added after this comparison: most of its magnets, ordered alloys and semimetals, every crystal of over 24 atoms, and those with Pr, Nd or a noble gas.", "properties": {"valence offset": {"bar": "missed, with a mean error in a change of 0.92 eV, against a bar of 0.35 and 1.76 for predicting no change", "least_change_taken_as_resolved": "0.95 eV"}, "conduction offset": {"bar": "missed, with a mean error in a change of 0.70 eV, against a bar of 0.35 and 1.42 for predicting no change", "least_change_taken_as_resolved": "0.95 eV"}}}, "known_limit": "Our DFT code often warns that a k-mesh, which is shifted off Γ, lacks the crystal's symmetry. For 107 bulk crystals with that warning, the HSE06 gaps were within 0.1 eV of VASP's. Its effect on the slabs is untested.", "warnings": ["The 4f electrons of Pr are held in the core, as for a trivalent atom, by pslibrary's PAW files with an added f projector that was set by agreement with VASP.", "In real Pr₂O₂Se, 4f levels can lie inside this gap, which may then be narrower, and neither code has them.", "Nothing tests how far the two crystals would react in time, or whether this interface could be grown. Other faces, endings or oxygen contents can give very different values."], "substrate": {"formula": "SrF2", "space_group": "Fm-3m", "lattice_lengths_A": [5.774, 5.774, 5.774], "face": "(111)", "cells_in_the_ending": 1, "outer_planes_before_relaxing": "F, Sr at 0.8 Å, F at 1.7 Å", "on_the_relaxed_bare_face": "each element's outermost atom lies at a depth of 0.0 Å for F and 0.8 Å for Sr", "hse06_gap_eV": 9.07, "r2scan_rvv10_gap_without_spin_orbit_coupling_eV": 7.5, "spin_orbit_coupling_included": true, "bare_ionisation_energy_eV": 9.4, "bare_electron_affinity_eV": 0.33}, "film": {"formula": "Pr2O2Se", "space_group": "P-3m1", "lattice_lengths_A": [4.028, 4.028, 7.082], "face": "(0001)", "cells_in_the_ending": 1, "outer_planes_before_relaxing": "O, Pr at 0.6 Å, Se at 2.7 Å", "on_the_relaxed_bare_face": "each element's outermost atom lies at a depth of 0.0 Å for O, 0.6 Å for Pr and 2.6 Å for Se", "note": "The lattice lengths are the unstrained crystal's, and the bare levels the strained film's.", "hse06_gap_eV": 3.0, "r2scan_rvv10_gap_without_spin_orbit_coupling_eV": 2.47, "spin_orbit_coupling_included": true, "bare_ionisation_energy_eV": 4.82, "bare_electron_affinity_eV": 1.82}, "fit": "1 cell of Pr₂O₂Se(0001) on 1 of SrF₂(111), with [2-1-10] along [10-1], in 14.4 Å² and 33 atoms; the film is strained by +1.4% and +1.4% in the plane and −1.1% along its normal", "values": {"valence_offset_eV": 4.63, "conduction_offset_eV": -1.44, "work_of_separation_J_per_m2": 1.5, "shortest_distance_across_A": 2.41, "interface_dipole_eV": 0.05, "alignment": "straddling (type I), with the lower conduction edge in Pr₂O₂Se and the higher valence edge in Pr₂O₂Se"}, "standard_errors": {}, "definitions": {"valence_offset_eV": "The film's valence edge less the substrate's.", "conduction_offset_eV": "The film's conduction edge less the substrate's.", "work_of_separation_J_per_m2": "The energy to part the interface into two relaxed slabs, with the film still strained.", "shortest_distance_across_A": "The shortest distance between an atom of the substrate and one of the film.", "interface_dipole_eV": "How far joining raises the film's levels against the substrate's, from where a common vacuum level puts them."}, "search": ["the learned potential PET-MAD, with D3's dispersion, relaxed 32 placings, and has a work of separation of 1.39 J/m² for this one", "SrF₂ ends, before relaxing and in one cell of its face, in F, Sr at 0.8 Å, F at 1.7 Å", "Pr₂O₂Se ends, before relaxing and in one cell of its face, in O, Pr at 0.6 Å, Se at 2.7 Å", "the potential has no spin, and was given La in place of Pr"], "other_endings": [], "bonding": "shortest distance across 2.41 Å (Pr–F, the film's atom first); contacts within 1.17 times their covalent radii and 0.7 Å of both atoms' shortest: Pr–F 6.9 per nm² at 2.41 Å, O–Sr 6.9 per nm² at 2.57 Å", "structure": {"cell_A": [[4.083, 0.0, 0.0], [-2.041, 3.536, 0.0], [0.0, 0.0, 53.76]], "symbols": "F Sr F F Sr F F Sr F F Sr F F Sr F F Sr F O Pr Se Pr O O Pr Se Pr O O Pr Se Pr O", "substrate_atoms": 18, "positions_from_the_learned_potential_A": [[0.0, 0.0, 7.12], [2.04, 1.18, 7.94], [0.0, 2.36, 8.78], [2.04, 1.18, 10.42], [-0.0, 2.36, 11.25], [0.0, 0.0, 12.09], [0.0, 2.36, 13.76], [0.0, 0.0, 14.59], [2.04, 1.18, 15.42], [0.0, 0.0, 17.09], [2.04, 1.18, 17.92], [0.0, 2.36, 18.76], [2.04, 1.18, 20.42], [0.0, 2.36, 21.24], [2.04, 3.53, 22.09], [0.0, 2.35, 23.78], [2.04, 3.53, 24.57], [2.04, 1.17, 25.38], [2.03, 1.16, 46.64], [2.03, 3.52, 46.1], [-0.01, 2.34, 44.02], [2.04, 1.16, 41.95], [2.04, 3.52, 41.35], [2.04, 1.16, 39.58], [2.04, 3.52, 38.98], [-0.01, 2.34, 36.96], [2.04, 1.16, 34.94], [2.04, 3.52, 34.34], [2.04, 1.16, 32.58], [2.03, 3.52, 31.94], [-0.0, 2.34, 29.89], [2.04, 1.16, 27.8], [2.04, 3.52, 27.21]], "relaxed_positions_A": [[0.0, 0.0, 7.12], [2.04, 1.18, 7.94], [0.0, 2.36, 8.78], [2.04, 1.18, 10.42], [-0.0, 2.36, 11.25], [0.0, 0.0, 12.09], [0.0, 2.36, 13.76], [0.0, 0.0, 14.59], [2.04, 1.18, 15.42], [0.0, 0.0, 17.09], [2.04, 1.18, 17.92], [0.0, 2.36, 18.76], [2.04, 1.18, 20.42], [-0.0, 2.36, 21.26], [2.04, 3.53, 22.08], [-0.0, 2.35, 23.77], [2.04, 3.53, 24.59], [2.04, 1.17, 25.38], [2.04, 1.17, 46.49], [2.04, 3.53, 45.95], [-0.0, 2.35, 43.87], [2.04, 1.17, 41.8], [2.04, 3.53, 41.2], [2.04, 1.17, 39.43], [2.04, 3.53, 38.83], [-0.0, 2.35, 36.82], [2.04, 1.17, 34.8], [2.04, 3.53, 34.2], [2.04, 1.17, 32.43], [2.04, 3.53, 31.83], [-0.0, 2.35, 29.81], [2.04, 1.17, 27.78], [2.04, 3.53, 27.17]], "largest_force_eV_per_A": 0.016}, "run_times": ["structure search with the learned potential PET-MAD and D3 (33 atoms): 89 s on 16 vCPUs (AMD EPYC).", "r²SCAN+rVV10 potentials and edges of a bulk crystal in our DFT code, 2 runs (3 to 5 atoms): 7 to 8 s each on 16 vCPUs (AMD EPYC, Intel Xeon).", "HSE06 band edges of a bulk crystal in our DFT code (3 atoms): 9 s on 16 vCPUs (Intel Xeon).", "HSE06 band edges of a bulk crystal in our DFT code (5 atoms): 22 s on 16 vCPUs (AMD EPYC).", "r²SCAN+rVV10 relaxation of a slab in our DFT code, 3 runs (15 to 33 atoms): 24 to 149 s each on 16 vCPUs (AMD EPYC, Intel Xeon).", "r²SCAN+rVV10 single point of a slab in our DFT code, 3 runs (15 to 33 atoms): 11 to 26 s each on 16 vCPUs (AMD EPYC)."]}